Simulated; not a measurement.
{"formula": "Ag5BiF8", "space_group": "I-4", "property": "band gap", "method": {"name": "HSE06, without phonons or spin–orbit coupling, but for the values that name the coupling", "program": "dft", "known_error": "In our tests on 80 compounds of Cu or Ag, HSE06 missed the measured gap by 0.35 eV on average, and was usually too narrow."}, "notes": ["HSE06's band edges were sought on its k-mesh, at points where the ground state's bands lie at or near their edges, and where its own levels pointed to a narrower gap. So a place that symmetry doesn't fix is usually taken from those bands, and is only rough.", "The change that spin–orbit coupling makes to the gap is from HSE06 made self-consistent with it.", "Coordinates of k are in the reciprocal axes of the conventional cell."], "values": {"band_gap_eV": 3.41, "gap_type": "indirect", "valence_top_at": "near k = (0.75, 0.25, 0)", "conduction_bottom_at": "Γ", "least_direct_gap_eV": 3.63, "least_direct_gap_at": "Γ", "band_gap_with_spin_orbit_eV": 3.36, "least_direct_gap_with_spin_orbit_eV": 3.59}, "structure": {"cell": {"a": 7.301, "c": 7.365}, "sites": [["Ag", "2a", 0, 0, 0], ["Ag", "8g", 0.0927, 0.2504, 0.6635], ["Bi", "2c", 0, 0.5, 0.25], ["F", "8g", 0.0478, 0.3214, 0.9834], ["F", "8g", 0.0706, 0.2009, 0.3345]], "relaxed_in": "r²SCAN", "starting_structure": "a guess, made by putting other elements into another crystal's structure, and relaxing or resizing it with learned potentials"}, "ground_state": {"method": "r²SCAN", "program": "dft", "energy_above_hull_meV_per_atom": 1, "band_gap_eV": 2.1, "band_gap_with_spin_orbit_eV": 2.07, "magnetic_order": "none"}, "run_times": {"this_property": ["HSE06 single point with band energies, 2 runs (14 atoms): 22 s (3×3×3 k-mesh, bands at 2 k-points) and 24 s (4×4×4 k-mesh, bands at 1 k-point) on 16 vCPUs (AMD EPYC).", "HSE06+SOC single point with band energies (14 atoms, 3×3×3 k-mesh, bands at 2 k-points): 2.0 min on 16 vCPUs (AMD EPYC).", "Together these used 45 vCPU-minutes."]}}